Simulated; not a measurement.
{"material": "I4₁/amd ZrSiO₄(100) on I4/mmm Bi₂O₂Se(101)", "family": "junctions of semiconductors and insulators", "design": {"substrate": "Bi2O2Se", "film": "ZrSiO4", "fit": 1}, "method": "One abrupt interface between two stoichiometric slabs in vacuum, at 0 K, with the film strained to the substrate. Indices are on the axes of each space group's standard setting. Each crystal was relaxed beforehand in r²SCAN+rVV10 in VASP. The learned potential PET-MAD ranked its faces and endings, and with D3 chose the arrangement, and but for magnetic metals and some other magnets set the film's thinning and inner displacements and each slab's far face, which DFT holds as they are. r²SCAN+rVV10 in our DFT code (PAW, 480 eV, dipole correction) relaxed up to 6 Å on each side of the interface, and the same atoms of each slab alone, for up to three pairs of endings. The values are those of the pair with the highest work of separation less the cost of its two cuts, which is the potential's less what the bare slabs gain in DFT. Band edges are those of the unstrained bulk crystals in HSE06, plus any spin–orbit shift, lined up by the atoms' potentials in each slab's middle, and followed to the interface along any field there. The spin–orbit shifts of Bi₂O₂Se are HSE06's own, on that build. They're how far the whole zone's edges move, against the mean potential, when the coupling is turned on. The spin–orbit shifts of ZrSiO₄ are from r²SCAN in VASP.", "check_against_measurements": {"summary": "The valence offsets were compared with published measurements on 103 pairs, whatever face was measured, and the conduction offsets on 40, many of them derived from measured gaps. They were 0.91 and 0.93 eV off (root mean square). Half of the valence offsets were within 0.38 eV, but 19 missed by over 1 eV, and the worst by 3.9 eV. Sorted afterwards, those with a face that is said to be made neutral by a partly filled plane, or with a warning of a field, did no better than predicting no change, and those with a gap of over 6 eV were about 1.2 eV off. The work and the dipole are unchecked. About a fifth of the library was added after this comparison: most of its magnets, ordered alloys and semimetals, every crystal of over 24 atoms, and those with Pr, Nd or a noble gas.", "properties": {"valence offset": {"bar": "missed, with a mean error in a change of 0.92 eV, against a bar of 0.35 and 1.76 for predicting no change", "least_change_taken_as_resolved": "0.95 eV"}, "conduction offset": {"bar": "missed, with a mean error in a change of 0.70 eV, against a bar of 0.35 and 1.42 for predicting no change", "least_change_taken_as_resolved": "0.95 eV"}}}, "known_limit": "Our DFT code often warns that a k-mesh, which is shifted off Γ, lacks the crystal's symmetry. For 107 bulk crystals with that warning, the HSE06 gaps were within 0.1 eV of VASP's. Its effect on the slabs is untested.", "warnings": ["Nothing tests how far the two crystals would react in time, or whether this interface could be grown. Other faces, endings or oxygen contents can give very different values."], "caution": "Some of these results are doubtful; see the notes after them.", "substrate": {"formula": "Bi2O2Se", "space_group": "I4/mmm", "lattice_lengths_A": [3.884, 3.884, 12.224], "face": "(101)", "cells_in_the_ending": 1, "outer_planes_before_relaxing": "Bi, O at 0.4 Å, Se at 1.3 Å, O at 2.2 Å", "on_the_relaxed_bare_face": "each element's outermost atom lies at a depth of 0.0 Å for Bi, 0.2 Å for O and 1.1 Å for Se", "hse06_gap_eV": 0.86, "r2scan_rvv10_gap_without_spin_orbit_coupling_eV": 0.85, "spin_orbit_coupling_included": true, "bare_ionisation_energy_eV": 4.83, "bare_electron_affinity_eV": 3.98}, "film": {"formula": "ZrSiO4", "space_group": "I4_1/amd", "lattice_lengths_A": [6.605, 6.605, 5.99], "face": "(100)", "cells_in_the_ending": 1, "outer_planes_before_relaxing": "O₂, Zr₂Si₂O₄ at 1.2 Å, O₂ at 2.4 Å", "on_the_relaxed_bare_face": "each element's outermost atom lies at a depth of 0.0 Å for O, 1.1 Å for Si and 1.3 Å for Zr", "note": "The lattice lengths are the unstrained crystal's, and the bare levels the strained film's.", "hse06_gap_eV": 6.49, "r2scan_rvv10_gap_without_spin_orbit_coupling_eV": 5.27, "spin_orbit_coupling_included": true, "bare_ionisation_energy_eV": 9.18, "bare_electron_affinity_eV": 2.7}, "fit": "2 cells of ZrSiO₄(100) on 3 of Bi₂O₂Se(101), with [011] along [1-3-1], in 74.7 Å² and 234 atoms; the film is strained by −2.7% and −2.9% in the plane and +1.7% along its normal", "values": {"valence_offset_eV": -4.36, "conduction_offset_eV": 1.27, "work_of_separation_J_per_m2": 0.33, "shortest_distance_across_A": 2.72, "interface_dipole_eV": -0.01, "alignment": "straddling (type I), with the lower conduction edge in Bi₂O₂Se and the higher valence edge in Bi₂O₂Se"}, "standard_errors": {}, "definitions": {"valence_offset_eV": "The film's valence edge less the substrate's.", "conduction_offset_eV": "The film's conduction edge less the substrate's.", "work_of_separation_J_per_m2": "The energy to part the interface into two relaxed slabs, with the film still strained.", "shortest_distance_across_A": "The shortest distance between an atom of the substrate and one of the film.", "interface_dipole_eV": "How far joining raises the film's levels against the substrate's, from where a common vacuum level puts them."}, "search": ["the learned potential PET-MAD, with D3's dispersion, relaxed 32 placings, and has a work of separation of 0.48 J/m² for this one", "Bi₂O₂Se ends, before relaxing and in one cell of its face, in Bi, O at 0.4 Å, Se at 1.3 Å, O at 2.2 Å", "ZrSiO₄ ends, before relaxing and in one cell of its face, in O₂, Zr₂Si₂O₄ at 1.2 Å, O₂ at 2.4 Å"], "other_endings": [], "bonding": "shortest distance across 2.72 Å (O–Bi, the film's atom first); contacts within 1.17 times their covalent radii and 0.7 Å of both atoms' shortest: none", "structure": {"cell_A": [[-5.827, -6.413, 0.0], [5.827, -6.413, 0.0], [0.0, 0.0, 56.0]], "symbols": "Bi O Se O Bi Bi O Se O Bi Bi O Se O Bi Bi O Se O Bi Bi O Se O Bi Bi O Se O Bi Bi O Se O Bi Bi O Se O Bi Bi O Se O Bi Bi O Se O Bi Bi O Se O Bi Bi O Se O Bi Bi O Se O Bi Bi O Se O Bi Bi O Se O Bi Bi O Se O Bi Bi O Se O Bi Bi O Se O Bi O O Zr Zr Si Si O O O O O O O O Zr Zr Si Si O O O O O O O O Zr Zr Si Si O O O O O O O O Zr Zr Si Si O O O O O O O O Zr Zr Si Si O O O O O O O O Zr Zr Si Si O O O O O O O O Zr Zr Si Si O O O O O O O O Zr Zr Si Si O O O O O O O O Zr Zr Si Si O O O O O O O O Zr Zr Si Si O O O O O O O O Zr Zr Si Si O O O O O O O O Zr Zr Si Si O O O O O O", "substrate_atoms": 90, "positions_from_the_learned_potential_A": [[-1.96, -5.06, 6.9], [-0.0, -3.82, 7.07], [3.89, -6.99, 8.0], [-1.94, -4.18, 8.88], [-0.0, -2.99, 9.09], [-1.94, -5.95, 10.47], [0.0, -4.66, 10.76], [3.88, -8.12, 11.68], [-1.94, -5.21, 12.6], [-0.0, -4.01, 12.98], [-0.0, -0.59, 14.07], [-0.0, -5.8, 14.45], [-1.94, -2.88, 15.38], [-1.94, -6.38, 16.31], [-0.0, -5.18, 16.69], [-0.0, -1.76, 17.77], [3.88, -6.97, 18.16], [-1.94, -4.06, 19.08], [-0.0, -1.15, 20.01], [-0.0, -6.36, 20.39], [-0.0, -2.94, 21.48], [3.88, -8.15, 21.86], [-1.95, -5.23, 22.71], [0.02, -2.3, 23.7], [3.84, -7.37, 23.97], [-0.02, -3.94, 25.29], [-1.99, -2.76, 25.51], [-1.99, -6.37, 26.41], [-0.07, -3.06, 27.24], [3.84, -8.26, 27.48], [1.93, -5.06, 6.9], [-1.94, -10.23, 7.07], [-3.88, -6.99, 8.0], [1.94, -4.18, 8.88], [-1.94, -9.4, 9.09], [1.94, -5.95, 10.47], [3.88, -4.66, 10.76], [-3.88, -8.12, 11.68], [1.94, -5.21, 12.6], [-1.94, -10.42, 12.98], [-1.94, -7.0, 14.07], [3.88, -5.8, 14.45], [1.94, -2.88, 15.38], [1.94, -6.38, 16.31], [3.88, -5.18, 16.69], [-1.94, -8.17, 17.77], [-3.88, -6.97, 18.16], [1.94, -4.06, 19.08], [-1.94, -7.56, 20.01], [3.88, -6.36, 20.39], [-1.94, -9.35, 21.48], [-3.88, -8.15, 21.86], [1.94, -5.26, 22.69], [-1.94, -8.71, 23.68], [-3.82, -7.44, 24.02], [-1.94, -10.4, 25.55], [1.99, -2.79, 25.6], [2.01, -6.36, 26.35], [-1.85, -9.61, 27.56], [-4.02, -8.25, 27.58], [-0.02, -11.47, 6.9], [1.94, -10.23, 7.07], [0.01, -6.99, 8.0], [-0.0, -10.59, 8.88], [1.94, -9.4, 9.09], [-0.0, -12.37, 10.47], [-3.88, -4.66, 10.76], [-0.0, -8.12, 11.68], [-0.0, -11.62, 12.6], [1.94, -10.42, 12.98], [1.94, -7.0, 14.07], [-3.88, -5.8, 14.45], [-0.0, -9.3, 15.38], [-0.0, -12.8, 16.31], [-3.88, -5.18, 16.69], [1.94, -8.17, 17.77], [-0.0, -6.97, 18.16], [-0.0, -10.47, 19.08], [1.94, -7.56, 20.01], [-3.88, -6.36, 20.39], [1.94, -9.35, 21.48], [-0.0, -8.15, 21.86], [-0.0, -11.65, 22.7], [1.92, -8.69, 23.67], [-0.03, -7.46, 24.03], [1.94, -10.4, 25.36], [0.01, -9.17, 25.61], [0.01, -12.78, 26.44], [1.97, -9.57, 27.38], [0.05, -8.42, 27.69], [-2.61, -6.67, 49.1], [-1.6, -3.46, 49.1], [0.05, -9.88, 47.83], [-4.25, -6.67, 47.83], [4.38, -6.67, 48.02], [-2.76, -3.47, 48.02], [-0.31, -11.92, 48.03], [-3.9, -4.63, 48.03], [-0.31, -1.42, 48.03], [1.93, -2.3, 48.03], [-1.85, -3.47, 46.65], [-2.36, -6.67, 46.65], [0.47, -9.88, 45.78], [-4.68, -6.67, 45.78], [-2.8, -6.67, 44.55], [-1.41, -9.88, 44.55], [1.5, -9.88, 44.54], [0.12, -0.26, 44.54], [-3.26, -8.68, 44.54], [-0.95, -1.45, 44.54], [-3.26, -4.66, 44.54], [4.88, -5.47, 44.54], [-4.7, -6.67, 43.31], [0.49, -9.88, 43.31], [-2.43, -6.67, 42.43], [-1.78, -3.47, 42.43], [0.09, -9.88, 41.19], [-4.3, -6.67, 41.19], [4.42, -6.67, 41.19], [-2.8, -3.46, 41.19], [-0.33, -11.89, 41.19], [-3.88, -4.65, 41.19], [-0.34, -1.45, 41.19], [1.95, -2.27, 41.19], [-1.78, -3.46, 39.95], [-2.43, -6.67, 39.95], [0.49, -9.88, 39.07], [-4.7, -6.67, 39.07], [-2.82, -6.67, 37.83], [-1.39, -9.88, 37.83], [1.5, -9.88, 37.83], [0.11, -0.26, 37.83], [-3.25, -8.69, 37.83], [-0.96, -1.45, 37.83], [-3.25, -4.65, 37.83], [4.87, -5.48, 37.83], [-4.7, -6.67, 36.59], [0.49, -9.88, 36.59], [-2.43, -6.67, 35.71], [-1.78, -3.47, 35.71], [0.12, -9.88, 34.49], [-4.32, -6.67, 34.5], [4.42, -6.67, 34.49], [-2.8, -3.47, 34.48], [-0.35, -11.88, 34.46], [-3.86, -4.66, 34.46], [-0.35, -1.45, 34.47], [1.97, -2.27, 34.46], [-1.78, -3.47, 33.23], [-2.43, -6.68, 33.24], [0.54, -9.88, 32.31], [-4.75, -6.65, 32.35], [-2.85, -6.66, 31.22], [-1.36, -9.88, 31.18], [1.47, -9.88, 30.97], [0.16, -0.25, 31.0], [-3.22, -8.71, 31.0], [-0.98, -1.42, 31.0], [-3.23, -4.64, 30.95], [4.85, -5.5, 30.94], [-4.52, -6.7, 29.9], [0.33, -3.44, 29.94], [3.22, -6.67, 49.1], [-1.6, -9.88, 49.1], [0.05, -3.47, 47.83], [1.57, -6.67, 47.83], [-1.45, -6.67, 48.02], [3.07, -3.47, 48.02], [-0.31, -5.51, 48.03], [1.93, -4.63, 48.03], [-0.31, -7.84, 48.03], [1.93, -8.71, 48.03], [-1.85, -9.88, 46.65], [3.47, -6.67, 46.65], [0.47, -3.47, 45.78], [1.14, -6.67, 45.78], [3.03, -6.67, 44.55], [-1.41, -3.46, 44.55], [1.5, -3.46, 44.54], [0.12, -6.67, 44.54], [2.57, -8.68, 44.54], [-0.95, -7.87, 44.54], [2.57, -4.66, 44.54], [-0.95, -5.47, 44.54], [1.13, -6.67, 43.31], [0.49, -3.46, 43.31], [3.4, -6.67, 42.43], [-1.78, -9.88, 42.43], [0.09, -3.46, 41.19], [1.52, -6.67, 41.19], [-1.41, -6.67, 41.19], [3.03, -3.46, 41.19], [-0.33, -5.48, 41.19], [1.95, -4.65, 41.19], [-0.34, -7.86, 41.19], [1.95, -8.69, 41.19], [-1.78, -9.88, 39.95], [3.4, -6.67, 39.95], [0.49, -3.46, 39.07], [1.13, -6.67, 39.07], [3.01, -6.67, 37.83], [-1.39, -3.46, 37.83], [1.5, -3.46, 37.83], [0.11, -6.67, 37.83], [2.58, -8.69, 37.83], [-0.96, -7.86, 37.83], [2.58, -4.65, 37.83], [-0.96, -5.48, 37.83], [1.13, -6.67, 36.59], [0.49, -3.46, 36.59], [3.4, -6.67, 35.71], [-1.78, -9.88, 35.71], [0.11, -3.46, 34.51], [1.51, -6.67, 34.5], [-1.41, -6.67, 34.49], [3.03, -3.46, 34.48], [-0.35, -5.48, 34.47], [1.97, -4.66, 34.46], [-0.35, -7.87, 34.46], [1.97, -8.68, 34.46], [-1.77, -9.87, 33.23], [3.4, -6.67, 33.24], [0.54, -3.45, 32.39], [1.08, -6.7, 32.36], [2.97, -6.67, 31.22], [-1.34, -3.47, 31.21], [1.47, -3.46, 31.05], [0.16, -6.68, 31.02], [2.61, -8.71, 30.96], [-0.99, -7.84, 30.94], [2.59, -4.64, 31.04], [-0.97, -5.5, 31.02], [1.3, -6.7, 29.9], [0.32, -9.84, 29.86]], "relaxed_positions_A": [[-1.96, -5.06, 6.9], [-0.0, -3.82, 7.07], [3.89, -6.99, 8.0], [-1.94, -4.18, 8.88], [-0.0, -2.99, 9.09], [-1.94, -5.95, 10.47], [0.0, -4.66, 10.76], [3.88, -8.12, 11.68], [-1.94, -5.21, 12.6], [0.0, -4.01, 12.98], [0.0, -0.59, 14.07], [0.0, -5.8, 14.45], [-1.94, -2.88, 15.38], [-1.94, -6.38, 16.31], [0.0, -5.18, 16.69], [0.0, -1.76, 17.77], [3.88, -6.97, 18.16], [-1.94, -4.06, 19.08], [0.0, -1.15, 20.01], [0.0, -6.36, 20.39], [0.0, -2.94, 21.48], [3.88, -8.15, 21.86], [-1.95, -5.24, 22.78], [0.04, -2.3, 23.72], [3.83, -7.37, 23.97], [-0.02, -3.96, 25.29], [-1.98, -2.79, 25.52], [-1.99, -6.34, 26.74], [-0.07, -3.13, 27.25], [3.87, -8.32, 27.5], [1.93, -5.06, 6.9], [-1.94, -10.23, 7.07], [-3.88, -6.99, 8.0], [1.94, -4.18, 8.88], [-1.94, -9.4, 9.09], [1.94, -5.95, 10.47], [3.88, -4.66, 10.76], [-3.88, -8.12, 11.68], [1.94, -5.21, 12.6], [-1.94, -10.42, 12.98], [-1.94, -7.0, 14.07], [3.88, -5.8, 14.45], [1.94, -2.88, 15.38], [1.94, -6.38, 16.31], [3.88, -5.18, 16.69], [-1.94, -8.17, 17.77], [-3.88, -6.97, 18.16], [1.94, -4.06, 19.08], [-1.94, -7.56, 20.01], [3.88, -6.36, 20.39], [-1.94, -9.35, 21.48], [-3.88, -8.15, 21.86], [1.96, -5.28, 22.74], [-1.94, -8.71, 23.71], [-3.86, -7.45, 23.98], [-1.93, -10.39, 25.53], [1.99, -2.8, 25.6], [2.02, -6.39, 26.43], [-1.86, -9.62, 27.57], [-3.99, -8.3, 27.58], [-0.02, -11.47, 6.9], [1.94, -10.23, 7.07], [0.01, -6.99, 8.0], [-0.0, -10.59, 8.88], [1.94, -9.4, 9.09], [-0.0, -12.37, 10.47], [-3.88, -4.66, 10.76], [0.0, -8.12, 11.68], [0.0, -11.62, 12.6], [1.94, -10.42, 12.98], [1.94, -7.0, 14.07], [-3.88, -5.8, 14.45], [0.0, -9.3, 15.38], [0.0, -12.8, 16.31], [-3.88, -5.18, 16.69], [1.94, -8.17, 17.77], [0.0, -6.97, 18.16], [0.0, -10.47, 19.08], [1.94, -7.56, 20.01], [-3.88, -6.36, 20.39], [1.94, -9.35, 21.48], [0.0, -8.15, 21.86], [0.0, -11.69, 22.76], [1.91, -8.7, 23.69], [-0.01, -7.46, 23.99], [1.94, -10.4, 25.38], [0.0, -9.17, 25.61], [0.0, -12.82, 26.53], [1.98, -9.59, 27.4], [0.05, -8.35, 27.63], [-2.6, -6.66, 49.07], [-1.59, -3.46, 49.07], [0.06, -9.87, 47.8], [-4.25, -6.66, 47.8], [4.39, -6.67, 47.98], [-2.75, -3.46, 47.98], [-0.3, -11.91, 47.99], [-3.89, -4.62, 48.0], [-0.3, -1.42, 47.99], [1.94, -2.29, 47.99], [-1.84, -3.46, 46.61], [-2.35, -6.66, 46.61], [0.48, -9.87, 45.74], [-4.67, -6.66, 45.74], [-2.79, -6.66, 44.52], [-1.4, -9.87, 44.52], [1.51, -9.87, 44.51], [0.13, -0.25, 44.5], [-3.25, -8.67, 44.51], [-0.94, -1.45, 44.5], [-3.25, -4.65, 44.5], [4.89, -5.47, 44.5], [-4.69, -6.66, 43.27], [0.5, -9.87, 43.27], [-2.42, -6.66, 42.39], [-1.77, -3.46, 42.39], [0.1, -9.87, 41.15], [-4.29, -6.66, 41.15], [4.43, -6.66, 41.15], [-2.79, -3.46, 41.15], [-0.33, -11.89, 41.15], [-3.87, -4.65, 41.15], [-0.33, -1.44, 41.15], [1.96, -2.27, 41.15], [-1.77, -3.46, 39.91], [-2.42, -6.66, 39.91], [0.5, -9.87, 39.03], [-4.69, -6.66, 39.03], [-2.81, -6.66, 37.79], [-1.38, -9.87, 37.79], [1.51, -9.87, 37.79], [0.12, -0.25, 37.79], [-3.24, -8.68, 37.79], [-0.95, -1.44, 37.79], [-3.24, -4.65, 37.79], [4.88, -5.47, 37.79], [-4.69, -6.66, 36.55], [0.5, -9.87, 36.55], [-2.42, -6.66, 35.67], [-1.77, -3.46, 35.67], [0.12, -9.87, 34.42], [-4.31, -6.66, 34.43], [4.42, -6.66, 34.44], [-2.79, -3.46, 34.44], [-0.34, -11.88, 34.44], [-3.85, -4.65, 34.44], [-0.34, -1.44, 34.44], [1.98, -2.26, 34.44], [-1.76, -3.46, 33.2], [-2.43, -6.67, 33.2], [0.55, -9.87, 32.31], [-4.74, -6.64, 32.33], [-2.84, -6.65, 31.13], [-1.35, -9.88, 31.11], [1.49, -9.87, 30.96], [0.16, -0.24, 30.98], [-3.21, -8.7, 30.98], [-0.98, -1.41, 31.0], [-3.21, -4.62, 30.95], [4.85, -5.49, 30.94], [-4.51, -6.68, 29.88], [0.33, -3.43, 29.93], [3.22, -6.66, 49.07], [-1.59, -9.87, 49.07], [0.06, -3.46, 47.8], [1.58, -6.66, 47.8], [-1.44, -6.67, 47.98], [3.07, -3.46, 47.98], [-0.3, -5.5, 47.99], [1.94, -4.62, 48.0], [-0.3, -7.83, 47.99], [1.94, -8.71, 47.99], [-1.84, -9.87, 46.61], [3.48, -6.66, 46.61], [0.48, -3.46, 45.74], [1.15, -6.66, 45.74], [3.04, -6.66, 44.52], [-1.4, -3.46, 44.52], [1.51, -3.46, 44.51], [0.13, -6.66, 44.5], [2.58, -8.67, 44.51], [-0.94, -7.86, 44.5], [2.58, -4.65, 44.5], [-0.94, -5.47, 44.5], [1.14, -6.66, 43.27], [0.5, -3.46, 43.27], [3.41, -6.66, 42.39], [-1.77, -9.87, 42.39], [0.1, -3.46, 41.15], [1.53, -6.66, 41.15], [-1.4, -6.66, 41.15], [3.04, -3.46, 41.15], [-0.33, -5.47, 41.15], [1.96, -4.65, 41.15], [-0.33, -7.85, 41.15], [1.96, -8.68, 41.15], [-1.77, -9.87, 39.91], [3.41, -6.66, 39.91], [0.5, -3.46, 39.03], [1.14, -6.66, 39.03], [3.02, -6.66, 37.79], [-1.38, -3.46, 37.79], [1.51, -3.46, 37.79], [0.12, -6.66, 37.79], [2.59, -8.68, 37.79], [-0.95, -7.85, 37.79], [2.59, -4.65, 37.79], [-0.95, -5.47, 37.79], [1.14, -6.66, 36.55], [0.5, -3.46, 36.55], [3.41, -6.66, 35.67], [-1.77, -9.87, 35.67], [0.12, -3.46, 34.44], [1.51, -6.66, 34.43], [-1.4, -6.66, 34.44], [3.04, -3.46, 34.44], [-0.34, -5.47, 34.44], [1.98, -4.65, 34.44], [-0.34, -7.86, 34.44], [1.97, -8.67, 34.44], [-1.76, -9.87, 33.19], [3.39, -6.66, 33.2], [0.56, -3.45, 32.37], [1.08, -6.69, 32.34], [2.98, -6.66, 31.15], [-1.34, -3.46, 31.15], [1.48, -3.46, 31.02], [0.16, -6.66, 30.98], [2.62, -8.71, 30.96], [-0.98, -7.83, 30.91], [2.6, -4.63, 31.01], [-0.96, -5.49, 31.02], [1.32, -6.68, 29.89], [0.32, -9.86, 29.87]], "largest_force_eV_per_A": 0.048}, "notes_on_the_results": {"warnings": ["In the slab of ZrSiO₄, the elements' potentials have shifted from the bulk's by amounts that differ by 0.40 eV, and their mean places its edges.", "The comparison with measurements had no search of the whole zone, and took every spin–orbit shift from r²SCAN, so it doesn't test how the edges of Bi₂O₂Se are found here."]}, "run_times": ["structure search with the learned potential PET-MAD and D3 (234 atoms): 539 s on 16 vCPUs (Intel Xeon).", "r²SCAN+rVV10 potentials and edges of a bulk crystal in our DFT code, 2 runs (5 to 12 atoms): 5 s each on 16 vCPUs (AMD EPYC).", "HSE06 band edges of a bulk crystal in our DFT code, 2 runs (5 to 12 atoms): 6 to 9 s each on 16 vCPUs (AMD EPYC).", "r²SCAN+rVV10 relaxation of a slab in our DFT code, 3 runs (90 to 234 atoms): 103 to 1,740 s each on 16 vCPUs (AMD EPYC).", "r²SCAN+rVV10 single point of a slab in our DFT code (234 atoms): 274 s on 60 vCPUs (Intel Xeon).", "r²SCAN+rVV10 single point of a slab in our DFT code, 2 runs (90 to 144 atoms): 90 to 183 s each on 16 vCPUs (AMD EPYC).", "HSE06 band edges of Bi₂O₂Se, at listed points and over the zone, in our DFT code (5 atoms): 14 s on 16 vCPUs (AMD EPYC).", "HSE06 band edges of Bi₂O₂Se over the zone, without and with spin–orbit coupling, each started from r²SCAN, in our DFT code (5 atoms): 34 s on 16 vCPUs (Intel Xeon).", "HSE06 band edges of ZrSiO₄, at listed points and over the zone, in our DFT code (12 atoms): 19 s on 16 vCPUs (AMD EPYC)."]}